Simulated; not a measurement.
{"title": "Ordered monolayers of R–SH (R = 1H,1H,2H,2H-perfluorohexyl) on bare monoclinic HfO₂(-111)", "method": "Plane-wave PAW DFT in VASP 6.6.1, at 0 K with no vibrations. rev-vdW-DF2 relaxed the structures, and r²SCAN+rVV10, optB88-vdW and BEEF-vdW are single points on those. The three vdW-DFs use VASP's recommended PAW datasets at 500 eV, and r²SCAN+rVV10 harder ones at 600 eV. The single points have real-space projectors, a dipole correction and on a metal a finer mesh of k-points than the relaxations. Smearing is Gaussian, of 0.15 eV on a metal and otherwise 0.03, and energies are extrapolated to none. At each density, rigid molecules with extended chains were packed from random starts, the learned potential PET-MAD-S with D3 relaxed and varied the best of those, and DFT relaxed the lowest few. The free molecule is the lowest of up to four conformers, with its chain extended. A second search on the potential began from the lowest arrangements of the heads and their protons that it had found with ethyl tails.", "known_errors": "This kind of calculation missed our marks against measured monolayers, each of which was compared at its measured density, or else at the one with the lowest energy per molecule. For 33 layers the change of work function was off by 0.5 to 0.6 eV (69 to 87%, by the functional), mostly too negative, which is about as poor as guessing one value. Only 8 of those were measured from a clean face, and there rev-vdW-DF2 was off by 0.4 eV (56%). The tilts of 22 were off by 23° (109%), mostly too large. The thicknesses of 13 were off by 18%, and the densities of 18 by 19%, both mostly too small. The energies are unchecked. A second, harder search of 55 random layers found a packing over 0.1 eV lower for 3 of them, by up to 0.3 eV (16%). It moved their changes of work function, which depend strongly on the packing, by about 0.14 eV (12%) on average, and by up to 1.6 eV. Finer k-points moved 16 layers' energies by at most 0.02 eV (0.3% on average). The layer is a perfect crystal with at most three molecules in its cell, on a flat face. So small a cell can space the heads unevenly, which overstates a layer's crowding. A real layer has disordered chains, domains and pinholes, and may rebuild the face, as thiolates do on Cu, Ag and Au by binding adatoms. The search started from the stated form of the head, with acidic protons free to move, so another form may be lower. No barrier to forming the layer, or to its falling apart, was calculated. The energies leave out the entropy that a gas loses on binding, and any solvent, so they don't by themselves say which density forms. ", "face": {"name": "bare monoclinic HfO₂(-111)", "made": "The slab was cut from the bulk crystal, with 3 trilayers, of which the lowest is held. Its back is bare and relaxed. It keeps the lattice constants of r²SCAN+rVV10, and was relaxed again in each layer's own cell."}, "molecule": {"formula": "C₆H₅F₉S", "smiles": "SCCC(F)(F)C(F)(F)C(F)(F)C(F)(F)F", "R": "1H,1H,2H,2H-perfluorohexyl"}, "equation": "R–SH → RS* + H*", "notation": "* marks what is on the face, and a negative energy is downhill from the clean face and the gas. The H* is on one of the face's anions. A tilt is from the face's normal, and the thickness runs from the clean face's highest atom to each molecule's highest, both other than H, and is averaged over the cell's molecules. The change of work function is that of the vacuum level over the face, against that under the slab. It leaves out band bending.", "layers": [{"molecules_per_nm²": 3.44, "area_per_molecule_Å²": 29.1, "molecules_in_the_cell": 3, "k_points": "2×3", "energy_of_the_equation_per_molecule_eV": {"rev-vdW-DF2": -1.74, "r²SCAN+rVV10": -2.01, "optB88-vdW": -2.05, "BEEF-vdW": -1.43}, "energy_per_area_in_rev-vdW-DF2_eV_per_nm²": -6.0, "change_of_work_function_eV": {"rev-vdW-DF2": 0.14, "r²SCAN+rVV10": 0.19, "optB88-vdW": 0.16, "BEEF-vdW": 0.24}, "tilt_of_each_tail_degrees": [50, 28, 25], "thickness_Å": 8.3, "gauche_bonds_within_the_cell's_tails": 0, "each_molecule's_bonds_to_the_face_Å": ["S–Hf 2.55", "S–Hf 2.71, S–Hf 2.77", "S–Hf 2.82"], "packings_relaxed_with_the_potential": 474, "DFT's_other_packings_above_it_eV_per_molecule": [0.08, 0.09, 0.17], "notes_on_the_results": {"doubts": ["Protons moved as it relaxed. In each cell the molecules have given 2 to the face, where by the equation they give 3. The values are of the relaxed structure."]}}, {"molecules_per_nm²": 2.29, "area_per_molecule_Å²": 43.7, "molecules_in_the_cell": 1, "k_points": "3×3", "energy_of_the_equation_per_molecule_eV": {"rev-vdW-DF2": -2.01, "r²SCAN+rVV10": -2.35, "optB88-vdW": -2.3, "BEEF-vdW": -1.56}, "energy_per_area_in_rev-vdW-DF2_eV_per_nm²": -4.6, "change_of_work_function_eV": {"rev-vdW-DF2": -0.53, "r²SCAN+rVV10": -0.49, "optB88-vdW": -0.52, "BEEF-vdW": -0.46}, "tilt_of_each_tail_degrees": [61], "thickness_Å": 6.5, "gauche_bonds_within_the_cell's_tails": 0, "each_molecule's_bonds_to_the_face_Å": ["S–Hf 2.59, S–Hf 2.89"], "packings_relaxed_with_the_potential": 202, "DFT's_other_packings_above_it_eV_per_molecule": [0.04, 0.09]}], "between_the_densities": {"molecules_per_nm²_with_the_lowest_energy_per_molecule": {"rev-vdW-DF2": 2.29, "r²SCAN+rVV10": 2.29, "optB88-vdW": 2.29, "BEEF-vdW": 2.29}, "one_density_is_within_0.05_eV_of_the_lowest_in_every_method": true, "energy_of_each_added_molecule_eV": {"from 2.29 to 3.44 per nm²": {"rev-vdW-DF2": -1.2, "r²SCAN+rVV10": -1.3, "optB88-vdW": -1.5, "BEEF-vdW": -1.2}}, "note": "An added molecule's energy is a small difference between two layers, which magnifies their errors several times."}, "structure_of_one_layer": {"molecules_per_nm²": 3.44, "cell_Å": [[6.926, 11.033, 0.0], [-5.605, 3.678, 0.0], [0.0, 0.0, 36.0]], "atoms_Å": ["O 2.32 6.85 1.00 held", "O -0.62 7.77 1.45 held", "O -1.22 4.18 1.55 held", "Hf -1.77 9.66 1.90 held", "O 2.56 4.31 1.95 held", "Hf -1.81 6.23 2.16 held", "Hf 0.65 3.77 2.45 held", "O -3.83 5.67 2.14 held", "Hf -5.03 3.99 2.42 held", "O 0.22 5.78 2.94 held", "O 0.09 9.56 3.15 held", "O 2.91 6.74 3.49 held", "O -1.88 6.58 4.13", "O 1.02 3.85 4.50", "O -5.37 3.94 4.76", "Hf -0.12 5.71 5.03", "O -1.39 4.11 5.23", "Hf 0.38 9.61 5.27", "Hf 2.92 7.17 5.48", "O -1.56 9.04 5.56", "Hf -2.86 7.48 5.74", "O -3.83 5.52 6.05", "O 1.61 5.62 6.25", "O -1.10 6.62 6.60", "O 0.45 10.06 7.31", "O 3.23 7.21 7.64", "O -3.19 7.40 7.84", "Hf -4.16 5.42 8.20", "O -5.36 3.80 8.59", "Hf 1.99 5.66 8.53", "Hf -1.13 6.93 8.55", "O 0.01 5.12 8.68", "Hf -0.57 10.82 8.82", "O -1.54 8.95 9.14", "O -2.37 5.44 9.27", "O 0.41 2.68 9.85", "O -3.95 3.17 1.00 held", "O 5.65 11.45 1.45 held", "O -0.56 11.53 1.55 held", "Hf -2.43 2.31 1.90 held", "O 3.22 11.66 1.95 held", "Hf 4.45 9.91 2.16 held", "Hf 1.31 11.13 2.45 held", "O 2.43 9.34 2.14 held", "Hf 1.24 7.67 2.42 held", "O 0.88 13.13 2.94 held", "O -0.57 2.21 3.15 held", "O -3.36 3.06 3.49 held", "O 4.39 10.24 4.15", "O 1.71 11.20 4.52", "O 0.89 7.63 4.72", "Hf 0.55 13.05 5.06", "O 4.88 7.77 5.22", "Hf -0.29 2.25 5.30", "Hf -3.34 3.50 5.49", "O -2.23 1.66 5.56", "Hf 3.45 11.12 5.80", "O 2.44 9.16 6.08", "O 2.29 12.94 6.33", "O 5.16 10.20 6.66", "O -0.25 2.68 7.32", "O -3.02 3.60 7.61", "O 3.06 10.98 7.91", "Hf 2.17 9.05 8.22", "O 0.89 7.49 8.64", "Hf 2.72 13.04 8.47", "Hf 5.18 10.53 8.67", "O 0.81 12.42 8.88", "Hf -1.33 3.53 8.89", "O -2.17 1.50 8.89", "O 3.93 8.93 9.32", "O 1.05 9.92 9.91", "S 2.00 5.37 11.06", "C 0.31 5.57 11.75", "C 0.31 6.12 13.18", "C 0.13 7.63 13.23", "F -0.95 8.02 12.47", "F 1.23 8.29 12.66", "C -0.03 8.17 14.68", "F -0.96 7.41 15.34", "F 1.18 8.01 15.31", "C -0.47 9.67 14.84", "F -1.62 9.90 14.14", "F 0.51 10.46 14.32", "C -0.75 10.13 16.31", "F -0.84 11.48 16.32", "F -1.92 9.62 16.75", "F 0.24 9.75 17.15", "H -0.31 6.22 11.10", "H -0.18 4.58 11.76", "H 1.23 5.86 13.71", "H -0.54 5.70 13.75", "S -3.09 2.89 10.85", "C -3.71 4.37 11.73", "C -3.78 4.20 13.25", "C -4.04 5.55 13.89", "F -5.22 6.11 13.43", "F -3.03 6.44 13.55", "C -4.11 5.51 15.44", "F -4.97 4.50 15.81", "F -2.86 5.21 15.91", "C -4.60 6.81 16.15", "F -5.94 6.94 15.98", "F -3.98 7.90 15.60", "C -4.31 6.85 17.69", "F -4.99 7.89 18.24", "F -4.72 5.71 18.28", "F -2.99 7.03 17.93", "H -3.03 5.20 11.47", "H -4.69 4.64 11.33", "H -2.83 3.81 13.66", "H -4.58 3.50 13.54", "S -1.40 -0.35 11.47", "C -2.94 -1.00 12.22", "C -2.89 -1.11 13.74", "C -3.02 0.22 14.46", "F -4.14 0.91 14.01", "F -1.93 1.03 14.20", "C -3.13 0.08 16.01", "F -4.03 -0.92 16.30", "F -1.91 -0.30 16.49", "C -3.60 1.36 16.76", "F -4.95 1.51 16.58", "F -2.96 2.45 16.24", "C -3.33 1.37 18.30", "F -3.94 2.45 18.84", "F -3.83 0.25 18.87", "F -2.01 1.45 18.56", "H -3.79 -0.40 11.88", "H -3.06 -2.00 11.79", "H -1.96 -1.59 14.08", "H -3.73 -1.75 14.07", "H -1.70 0.98 11.60", "H 0.99 3.31 10.34", "H 0.85 9.22 10.56"]}, "run_times": ["rev-vdW-DF2 relaxation of a molecule in VASP, with the learned potential PET-MAD-S choosing the steps (21 atoms): 427 s on 32 vCPUs (AMD EPYC).", "single points of a molecule in VASP, in rev-vdW-DF2, optB88-vdW, BEEF-vdW (21 atoms): 1,040 s on 32 vCPUs (AMD EPYC).", "single points of a molecule in VASP, in r²SCAN+rVV10 (21 atoms): 209 s on 32 vCPUs (AMD EPYC).", "search over packings with the learned potential PET-MAD-S and D3, 6 runs (99 to 135 atoms): 858 to 1,812 s each on 32 vCPUs (AMD EPYC).", "rev-vdW-DF2 relaxation in VASP, with the learned potential PET-MAD-S choosing the steps, 10 runs (57 to 135 atoms): 531 to 3,260 s each on 32 vCPUs (AMD EPYC, Intel Xeon).", "single points in VASP, in rev-vdW-DF2, optB88-vdW, BEEF-vdW, 3 runs (57 to 135 atoms): 426 to 1,203 s each on 32 vCPUs (AMD EPYC).", "single points in VASP, in r²SCAN+rVV10, 4 runs (36 to 135 atoms): 808 to 3,463 s each on 32 vCPUs (AMD EPYC, Intel Xeon).", "single points in VASP, in rev-vdW-DF2, with spin, 2 runs (57 to 135 atoms): 357 to 915 s each on 32 vCPUs (AMD EPYC).", "search over packings with the learned potential PET-MAD-S and D3, 6 runs (45 to 57 atoms): 170 to 441 s each on 16 vCPUs (AMD EPYC).", "rev-vdW-DF2 relaxation in VASP, with the learned potential PET-MAD-S choosing the steps, 2 runs (36 atoms): 503 to 818 s each on 16 vCPUs (AMD EPYC, Intel Xeon).", "single points in VASP, in rev-vdW-DF2, optB88-vdW, BEEF-vdW (36 atoms): 701 s on 16 vCPUs (AMD EPYC)."]}